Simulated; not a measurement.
{"formula": "Ba2GdAg5Se6", "space_group": "C2/m", "property": "effective masses", "method": {"name": "r²SCAN+rVV10 without spin–orbit coupling or phonons, as the bare bands' conductivity masses, averaged over each edge's carriers at 300 K", "program": "The DFT code and BoltzTraP2 26.3.1", "known_error": "We have no test on magnets, whose masses depend strongly on the functional."}, "notes": ["A carrier's mass is the harmonic mean over directions.", "The distance to the next band is the least at one k-point, among the states within 0.1 eV of the edge.", "Spin–orbit coupling on its heavy atoms can change the masses markedly.", "The moments are held in their order, which a real crystal may have lost at 300 K. Another order, even of nearly the same energy, can halve or double a heavy mass.", "The remaining notes are on the crystal's structure and ground state.", "The gap in r²SCAN+rVV10 is typically 20 to 30% too narrow, by our tests.", "r²SCAN+rVV10 can choose the wrong magnetic order, or give one to a crystal that really has none."], "values": {"electron_mass_mₑ": 0.76, "electron_masses_by_direction_mₑ": {"along b": 0.43, "at 15° from a": 0.76, "at 15° from the normal to the ab plane": 2.9}, "electron_density_of_states_mass_mₑ": 0.83, "effective_density_of_conduction_states_at_300_K_per_cm3": 1.9e+19, "distance_to_the_next_conduction_band_of_its_spin_eV": 0.28, "hole_mass_mₑ": 0.77, "hole_masses_by_direction_mₑ": {"along b": 0.39, "at 21° from [10−1]": 1.1, "at 9° from [101]": 2.1}, "hole_density_of_states_mass_mₑ": 0.86, "effective_density_of_valence_states_at_300_K_per_cm3": 2e+19, "distance_to_the_next_valence_band_of_its_spin_eV": 0.23}, "structure": {"cell": {"a": 14.272, "b": 4.353, "c": 11.457, "beta": 93.36}, "sites": [["Ag", "2a", 0, 0, 0], ["Ag", "4i", 0.0242, 0, 0.2518], ["Ag", "4i", 0.3664, 0, 0.0371], ["Ba", "4i", 0.2516, 0, 0.709], ["Gd", "2d", 0, 0.5, 0.5], ["Se", "4i", 0.1309, 0, 0.4531], ["Se", "4i", 0.163, 0, 0.0966], ["Se", "4i", 0.417, 0, 0.2625]], "relaxed_in": "r²SCAN+rVV10", "starting_structure": "a guess, made by putting other elements into another crystal's structure, and relaxing or resizing it with learned potentials"}, "ground_state": {"method": "r²SCAN+rVV10", "program": "dft", "energy_above_hull_meV_per_atom": 0, "magnetic_order": "antiferromagnetic"}, "notes_on_the_results": {"notes": ["The magnetic cell is twice as large as the crystal's primitive cell. That folds the bands, so the next band can be the same one, brought from another wavevector."]}, "run_times": {"this_property": ["r²SCAN+rVV10 single point with band energies, 10 runs (28 atoms, 72 k-points, spin-polarised): from 63 s (bands at 42 k-points) to 7.9 min (bands at 234 k-points) on 16 vCPUs, summing to 50 min.", "BoltzTraP2, band interpolation and Boltzmann transport (28 atoms, 20 bands, 793 irreducible k-points): 30 s on 4 vCPUs (AMD EPYC).", "Together these used 13 vCPU-hours."]}}